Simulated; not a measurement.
{"reaction": "Si(OCH3)3(CH2CH2CH3) + SiF(OSiH3)3 → SiF(OCH3)2(CH2CH2CH3) + Si(OCH3)(OSiH3)3", "site": "SiF(OSiH3)3 stands for a fluoride. The surface is silica.", "what": "Exchange. It breaks Si–O and Si–F, and makes Si–F and Si–O.", "about": "In area-selective deposition, unwanted growth often starts at a few sites or flaws of the surface that should stay bare. This is one first reaction at such a site, of a precursor, a fragment of one, an inhibitor, a co-reactant or a by-product. The second reactant is a small molecule that stands for one site of a surface, and its other groups only cap the bonds that would go on into the solid. It's free in the gas, so it lacks the solid's stiffness, crowding and neighbouring sites, and a cap that bends round and binds can set a value or a trend. Each molecule is taken as a monomer, though some dimerise, as many of Al's do. The entropies and rates are those of two free molecules, so they don't give a chance of sticking to a surface. The reaction was listed by rule, so the same pair may react faster in another way, and its molecules may never have been made. A complex may be held by a cap, and needn't be the lowest. Formulas show which atoms were joined at the start, and no multiple bonds.", "method": {"program": "PySCF 2.15.1, in Gaussian basis sets with density fitting. Elements beyond Kr have scalar-relativistic core potentials, and lighter ones no relativity.", "search": "The learned potential OrbMol-v2 searched each molecule's shapes, conformers and spins. It sought the path from random guesses with the bonds half made, and by drawing the free molecules together, and followed each saddle down on both sides. Isomers of one complex are taken to interconvert freely.", "structures": "The lowest few forms of each molecule and the lowest path's saddles were relaxed in ωB97X-D3(BJ), in def2-TZVP with def2-SVP on C and H. So were that path's intermediates, and the reactants' complex and the deepest one where the potential binds them by over 34 kJ/mol, in one whole spin. That functional also gave the harmonic vibrations (by finite differences), the dipoles, the Mayer bond orders and the Hirshfeld charges, whose free atoms are spherical, spin-restricted Hartree–Fock ones.", "energies": "Single points on those structures in def2-TZVPD, with no counterpoise correction. ωB97M-V is the main method, and each molecule has the spin that is lowest in it. Open shells are unrestricted, and so is a singlet saddle, pair's complex or molecule with a partly filled d shell, where ωB97X-D3(BJ) finds that lower. Those states were tested for stability only in that functional, from which the others start. The d⁰ molecules of Cr, Ru and Os were tested too, unless a doubt says otherwise, but are taken as open shells only where all four functionals prefer that by 8 kJ/mol or more, since exact exchange favours it. Other singlet molecules are restricted and untested. r²SCAN has no exact exchange, and usually puts barriers too low. Spin–orbit coupling is left out, but for the levels of free O, OH and halogen atoms, which are from separate first-order PBE0 runs in our DFT code.", "thermal_terms": "Ideal gases at 1 bar, of rigid rotors with unscaled harmonic vibrations, each in one conformer. The entropy of modes under about 100 cm⁻¹ is damped by Grimme's formula. All the methods share these terms.", "rates": "Transition-state theory from the free reactants over each saddle, with Eckart's tunnelling. That is in series with their meeting, as hard spheres 5 Å across, and with the products' parting, by detailed balance with such a meeting (or for a single product, with its falling apart at kT/h). They're forward rates, in the limit of high pressure, with any complex in a steady state. An error of 10 kJ/mol changes one eightfold at 300 °C. The shared entropies' error can be tenfold too, and isn't in the spread."}, "known_errors": ["Against measurements on small molecules, ωB97M-V missed three of our five marks. Its reaction enthalpies are off by 7 kJ/mol on average (8%) in 27 cases with no transition metal, which passed, and by 20 (24%) in 14 with one, which missed. Its 16 rates of abstraction are off threefold on average, which passed. Its 12 other rates are off twentyfold, and their changes between like cases by 106%, which missed. The worst are its only two of transition metals: Ti(NMe2)4 with NH3 is ten million times too slow, for no known reason, and Fe(CO)4 with H2, which changes spin, 20,000 times too fast. Its 20 activation energies are off by 7 kJ/mol (42%), which missed. In that order CCSD(T), which lacks that Ti case, is off by 6%, 16%, elevenfold, eightfold and 21%. Four more cases have no calculated rate. Nearly all the rates are of silanes and germanes, and none is of Mo, W, Ru, Rh or Ir, nor of an exchange between centres, a silylation, an addition to an oxo or a transfer of O.", "In 47 random cases with a rate, most of them small, a separate search from other random starts gave one over ten times higher in 1 (2%), by 300,000 times, and over ten times lower in 2.", "DFT refines only the potential's lowest saddle for a stage, unless that fails. ", "No site's model was checked against a measurement on a surface. So a small difference between two sites may be chance."], "molecules": {"Si(OCH3)3(CH2CH2CH3)": {"spin": "singlet", "reacting_bonds": ["Si–O 1.64 Å, order 1.21"], "charges_e": ["Si +0.51"], "dipole_D": 1.36, "symmetry_number": 1}, "SiF(OSiH3)3": {"spin": "singlet", "reacting_bonds": ["Si–F 1.58 Å, order 1.22"], "charges_e": ["Si +0.63"], "dipole_D": 2.32, "symmetry_number": 3}, "SiF(OCH3)2(CH2CH2CH3)": {"spin": "singlet", "reacting_bonds": ["Si–F 1.61 Å, order 1.10"], "charges_e": ["Si +0.52"], "dipole_D": 1.25, "symmetry_number": 1}, "Si(OCH3)(OSiH3)3": {"spin": "singlet", "reacting_bonds": ["Si–O 1.62 Å, order 1.24"], "charges_e": ["Si +0.60"], "dipole_D": 1.13, "symmetry_number": 1}}, "reaction_enthalpy_at_298_K_kJ_mol": {"ωB97M-V": -9.3, "PW6B95-D3(BJ)": -7.4, "PBE0-D3(BJ)": -9.4, "r²SCAN-D4": -10.5, "range": "3.1 kJ/mol, 34% of their mean size", "signs": "agree"}, "of_which_zero_point_kJ_mol": -0.9, "reaction_entropy_at_298_K_J_mol_K": 21.1, "ωB97M-V_reaction_free_energy_at_1_bar_kJ_mol": {"100 °C": -16.8, "200 °C": -18.2, "300 °C": -19.5, "400 °C": -20.7}, "paths": [{"whole_spin": "singlet", "tries": 272, "path": "The lowest found. A lower one may exist.", "stages": [{"imaginary_mode_cm-1": "60i", "enthalpy_over_the_free_reactants_at_298_K_kJ_mol": {"ωB97M-V": 50.4, "PW6B95-D3(BJ)": 51.9, "PBE0-D3(BJ)": 62.2, "r²SCAN-D4": 55.6, "range": "11.8 kJ/mol, 21% of their mean size", "signs": "agree"}, "of_which_zero_point_kJ_mol": 8.3, "entropy_at_298_K_J_mol_K": -245.6, "parting": ["Si–O 1.93 Å, order 0.50", "Si–F 2.24 Å, order 0.23"], "forming": ["Si–F 1.77 Å, order 0.71", "Si–O 1.71 Å, order 0.88"], "charge_on_the_first_reactants_atoms_e": 0.09, "structure_Å": "C 0.00 0.00 0.00; H -0.69 0.85 0.08; H -0.53 -0.81 -0.53; H 0.85 0.31 -0.63; C 0.46 -0.46 1.38; H 1.20 -1.27 1.27; H 0.98 0.37 1.88; C -0.69 -0.94 2.26; H -1.18 -1.82 1.80; H -0.32 -1.31 3.23; Si -2.02 0.31 2.65; O -1.06 1.68 2.73; C -1.56 2.99 2.66; H -1.87 3.25 1.64; H -2.44 3.14 3.32; H -0.77 3.69 2.98; O -2.41 0.57 4.52; C -1.58 1.31 5.45; H -2.07 2.25 5.72; H -0.63 1.50 4.93; H -1.42 0.70 6.34; O -3.11 0.92 1.56; C -4.09 0.18 0.86; H -3.64 -0.69 0.34; H -4.88 -0.19 1.54; H -4.54 0.84 0.11; F -3.15 -0.99 3.10; Si -3.88 -0.15 5.04; O -5.12 0.31 4.12; Si -5.84 1.78 3.90; H -6.37 1.84 2.52; H -4.85 2.86 4.12; H -6.95 1.94 4.87; O -4.08 0.64 6.46; Si -4.28 0.12 8.01; H -5.44 -0.81 8.11; H -4.52 1.32 8.85; H -3.05 -0.57 8.47; O -3.79 -1.70 5.48; Si -3.48 -3.16 4.78; H -4.38 -3.41 3.63; H -2.06 -3.24 4.37; H -3.73 -4.17 5.83"}], "lowest_complexes_found": [{"what": "the reactants' complex", "enthalpy_over_the_free_reactants_at_298_K_kJ_mol": {"ωB97M-V": -37.5, "PW6B95-D3(BJ)": -38.6, "PBE0-D3(BJ)": -31.3, "r²SCAN-D4": -33.0, "range": "7.3 kJ/mol, 21% of their mean size", "signs": "agree"}, "entropy_at_298_K_J_mol_K": -207.6, "parting": ["Si–O 1.65 Å, order 1.08", "Si–F 1.59 Å, order 1.17"], "forming": ["Si–F 3.89 Å, order 0.00", "Si–O 3.12 Å, order 0.00"], "charge_on_the_first_reactants_atoms_e": 0.11}, {"what": "the products' complex", "enthalpy_over_the_free_reactants_at_298_K_kJ_mol": {"ωB97M-V": -39.3, "PW6B95-D3(BJ)": -40.0, "PBE0-D3(BJ)": -35.6, "r²SCAN-D4": -37.9, "range": "4.4 kJ/mol, 12% of their mean size", "signs": "agree"}, "entropy_at_298_K_J_mol_K": -189.8, "parting": ["Si–O 3.32 Å, order 0.00", "Si–F 3.16 Å, order 0.00"], "forming": ["Si–F 1.62 Å, order 1.00", "Si–O 1.62 Å, order 1.22"], "charge_on_the_first_reactants_atoms_e": 0.11}]}], "rates": {"°C": [100, 200, 300, 400], "log10_rate_constant_cm3_per_molecule_and_s": {"ωB97M-V": [-26.2, -24.4, -23.2, -22.3], "PW6B95-D3(BJ)": [-26.4, -24.6, -23.4, -22.4], "PBE0-D3(BJ)": [-27.9, -25.7, -24.3, -23.2], "r²SCAN-D4": [-26.9, -25.0, -23.7, -22.7], "range": [1.7, 1.3, 1.1, 0.9]}, "ωB97M-V_log10_chance_per_collision": [-16.6, -14.9, -13.7, -12.8], "ωB97M-V_limited_at_300_°C_by": "a saddle", "ωB97M-V_tunnelling_factor_at_the_highest_saddle": [1.0, 1.0, 1.0, 1.0]}, "doubts": ["Some of these results are doubtful; see the notes after them."], "notes_on_the_results": {"doubts": ["On the potential the singlet saddle's descent towards the products stops in a strained form, about 59 kJ/mol over them. The way between the two wasn't sought, so the barrier may be higher.", "On the potential the singlet saddle's descent towards the reactants stops in a strained form, about 45 kJ/mol over them. The way between the two wasn't sought, so the barrier may be higher."]}, "run_times": ["search over shapes, conformers and spins, with the learned potential OrbMol-v2 (26 atoms): 118 s on 16 vCPUs (AMD EPYC).", "ωB97X-D3(BJ) relaxations and vibrations, and single points in four functionals, in PySCF, 2 runs (22 to 26 atoms): 1,707 to 1,726 s each on 8 vCPUs (AMD EPYC, Intel Xeon).", "search over shapes, conformers and spins, with the learned potential OrbMol-v2, 3 runs (17 to 22 atoms): 45 to 102 s each on 4 vCPUs (AMD EPYC, Intel Xeon).", "ωB97X-D3(BJ) relaxations and vibrations, and single points in four functionals, in PySCF, 2 runs (17 to 21 atoms): 857 to 1,387 s each on 16 vCPUs (AMD EPYC).", "search for a reaction's path, with the learned potential OrbMol-v2 (43 atoms): 4,391 s on 16 vCPUs (AMD EPYC).", "ωB97X-D3(BJ) saddle search and vibrations, and single points in four functionals, in PySCF (43 atoms): 15,000 s on 32 vCPUs (Intel Xeon).", "ωB97X-D3(BJ) relaxation of a complex, its vibrations, and single points in four functionals, in PySCF, 2 runs (43 atoms): 13,665 to 16,302 s each on 32 vCPUs (Intel Xeon).", "search for a reaction's path, with the learned potential OrbMol-v2 (43 atoms): 2,518 s on 32 vCPUs (AMD EPYC)."]}